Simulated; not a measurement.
{"formula": "La2Ir4InSi3", "space_group": "P-4m2", "property": "plasma frequency and Fermi velocity", "method": {"name": "r²SCAN", "program": "The DFT code and BoltzTraP2 26.3.1", "known_error": "In our tests on 28 metals, its plasma frequencies missed the measured ones by 13% in the median and were mostly too high, most of all in the magnets Fe and FeSn, at 1.7 and 2.6 times the measured."}, "notes": ["BoltzTraP2 interpolated the bands from 276 irreducible k-points. The sums over the Fermi surface are at 300 K, without spin–orbit coupling. The plasma frequency is Drude's, unscreened. All electrons are taken to have one mean free path λ, which isn't calculated. Correlations that make electrons heavier are left out."], "structure": {"cell": {"a": 4.225, "c": 10.384}, "sites": [["La", "2g", 0, 0.5, 0.2474], ["Ir", "1a", 0, 0, 0], ["Ir", "1b", 0.5, 0.5, 0], ["Ir", "2g", 0, 0.5, 0.65], ["In", "1c", 0.5, 0.5, 0.5], ["Si", "1d", 0, 0, 0.5], ["Si", "2g", 0, 0.5, 0.8793]], "relaxed_in": "r²SCAN", "starting_structure": "a guess, made by putting other elements into a known structure and scaling its cell"}, "values": {"plasma_frequency_eV": 3.82, "rms_fermi_velocity_1e5_m_per_s": 4.34, "resistivity_times_mean_free_path_1e-16_ohm_m2": 15.7, "lowest_plasma_frequency_eV": 3.03, "highest_plasma_frequency_eV": 4.15, "resistivity_times_mean_free_path_along_best_axis_1e-16_ohm_m2": 13.7, "resistivity_times_mean_free_path_along_worst_axis_1e-16_ohm_m2": 22.5}, "ground_state": {"method": "r²SCAN", "program": "dft", "energy_above_hull_meV_per_atom": 75, "magnetic_order": "none"}, "notes_on_the_results": {"notes": ["The plasma frequency is 4.15 eV in the ab plane and 3.03 along c, with a root mean square of 3.82. On their own k-mesh, these sums have 0.55 states per eV and atom at the Fermi level.", "The resistivity times λ is 13.7 × 10⁻¹⁶ Ω m² in the ab plane and 22.5 along c, with a harmonic mean of 15.7."]}, "run_times": {"this_property": ["r²SCAN single point with band energies (10 atoms, 256 k-points, bands at 50 k-points): 24 s on 4 vCPUs (AMD EPYC).", "r²SCAN single point with band energies, 4 runs (10 atoms, 256 k-points): from 12 s (bands at 126 k-points) to 28 s (bands at 320 k-points) on 16 vCPUs (AMD EPYC), summing to 80 s.", "BoltzTraP2, band interpolation and Boltzmann transport, 3 runs (10 atoms, 7 bands): from 5 s (50 irreducible k-points) to 5 s (276 irreducible k-points) on 4 vCPUs (AMD EPYC), summing to 15 s.", "Together these used 24 vCPU-minutes."]}}